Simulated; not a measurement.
{"series": "Nb clusters on bare tetragonal W₂N(001), of the β-Mo₂N type", "what_changes": "the number of atoms", "about": "These values are gathered from the members' own records, and the series may have further members that aren't given here. A pair of members is compared in the methods that have both. The methods disagree on it if two put it in opposite orders, each by more than any stated margin, and it's otherwise too close to tell if one is within that margin. Signs are counted likewise. A percentage is null where the mean size is within the margin. Agreement between methods doesn't show that they're right.", "quantities": [{"quantity": "binding of the last atom, against a lone adatom, in eV", "methods_and_checks": ["Slab DFT in our DFT code, on the lowest flat and heaped clusters that a search with learned potentials and DFT found. Each semilocal method relaxed those, and any hybrid's or VASP's values are single points. A positive binding is a gain. One that breaks or much stretches a bond of the slab counts as reacted, and is used only where no other was found, or where most clusters react. A cluster is heaped if an atom sits on top of others, or stands over 1.2 Å above one and clearly further from the slab, so an upright one counts. Any other is called flat, and can be tilted, puckered or even three-dimensional. Either may be a saddle. This method missed our own marks against measurements. In r²SCAN+rVV10, dimers' binding on metals had a median error of 47% (0.09 eV; always guessing the measured median gives 34%), too strong in 6 of 14, with the right sign in 10 of 11 changes over 0.1 eV. Lone atoms' binding, nearly all on metals, had a median error of 26% (0.53 eV; always guessing the measured median gives 15%), too strong in 21 of 26, with the right sign in 48 of 62 changes over 0.1 eV. Whether the flat cluster of six is the lower gave the observed wetting in 50 of 59 pairs, and wrongly said 'wets' in 9 and 'does not wet' in 0, while guessing that metals alone are wetted gets 50. No nitride, silica or passivated face was among these. The search can miss a form's lowest cluster, and the slab, its mesh or a sheet's cell can be too small. A search of twice the effort from another seed, on 25 random pairs whose surface mostly stays intact, ended over 0.1 eV lower for 8 of 129 structures and as much higher for 1 (by at most 1.2 eV, or 11% of that one's binding against free atoms). It found 6 forms that the first hadn't, and missed 3. With a denser mesh (and a metal one layer thicker) or a wider sheet, the binding per atom of 12 clusters of four against free atoms moved by at most 0.09 eV (2%). Heaped less flat moved by at most 0.11 eV (10% of its mean size), but for one case whose new search missed the lowest heap, by 2.0 eV."], "members": [{"member": "2 atoms", "note": "A reacted structure lies 1.2 eV lower in PBEsol. In r²SCAN+rVV10 its lone adatom is another, from a wider search. Its own record lists doubts.", "PBEsol": 0.5, "r²SCAN+rVV10": 0.39, "RPBE": 0.52}, {"member": "3 atoms", "note": "A reacted structure lies 0.8 eV lower in PBEsol. In r²SCAN+rVV10 its lone adatom is another, from a wider search. Its own record lists doubts.", "PBEsol": 0.91, "r²SCAN+rVV10": 0.93, "RPBE": 0.77}, {"member": "4 atoms", "note": "In r²SCAN+rVV10 its lone adatom is another, from a wider search. Its own record lists doubts.", "PBEsol": 1.39, "r²SCAN+rVV10": 1.32, "RPBE": 1.59}, {"member": "5 atoms", "note": "A reacted structure lies 0.7 eV lower in PBEsol. In r²SCAN+rVV10 its lone adatom is another, from a wider search. Its own record lists doubts.", "PBEsol": 0.82, "r²SCAN+rVV10": 0.75, "RPBE": 0.63}, {"member": "6 atoms", "note": "A reacted structure lies 0.7 eV lower in PBEsol. In r²SCAN+rVV10 its lone adatom is another, from a wider search. Its own record lists doubts.", "PBEsol": 0.9, "r²SCAN+rVV10": 0.87, "RPBE": 0.95}], "agreement": {"margin": 0.05, "all methods": {"on_each_member's_sign": {"agree": 5, "disagree": 0}, "on_each_pair's_order": {"agree": 9, "disagree": 1}}, "r²SCAN+rVV10 against PBEsol": {"on_each_member's_sign": {"agree": 5, "disagree": 0}, "on_each_pair's_order": {"agree": 9, "disagree": 0, "too_close_to_tell": 1}, "mean_difference": -0.052, "mean_absolute_difference_as_percent_of_the_mean_size": 6.6, "mean_absolute_difference_in_changes_between_members_as_percent_of_their_mean_size": 16.0}, "RPBE against PBEsol": {"on_each_member's_sign": {"agree": 5, "disagree": 0}, "on_each_pair's_order": {"agree": 9, "disagree": 0, "too_close_to_tell": 1}, "mean_difference": -0.012, "mean_absolute_difference_as_percent_of_the_mean_size": 13.3, "mean_absolute_difference_in_changes_between_members_as_percent_of_their_mean_size": 51.9}}}, {"quantity": "energy per atom over the bulk metal, in eV", "methods_and_checks": ["Slab DFT in our DFT code, on the lowest flat and heaped clusters that a search with learned potentials and DFT found. Each semilocal method relaxed those, and any hybrid's or VASP's values are single points. A positive binding is a gain. One that breaks or much stretches a bond of the slab counts as reacted, and is used only where no other was found, or where most clusters react. A cluster is heaped if an atom sits on top of others, or stands over 1.2 Å above one and clearly further from the slab, so an upright one counts. Any other is called flat, and can be tilted, puckered or even three-dimensional. Either may be a saddle. This method missed our own marks against measurements. In r²SCAN+rVV10, dimers' binding on metals had a median error of 47% (0.09 eV; always guessing the measured median gives 34%), too strong in 6 of 14, with the right sign in 10 of 11 changes over 0.1 eV. Lone atoms' binding, nearly all on metals, had a median error of 26% (0.53 eV; always guessing the measured median gives 15%), too strong in 21 of 26, with the right sign in 48 of 62 changes over 0.1 eV. Whether the flat cluster of six is the lower gave the observed wetting in 50 of 59 pairs, and wrongly said 'wets' in 9 and 'does not wet' in 0, while guessing that metals alone are wetted gets 50. No nitride, silica or passivated face was among these. The search can miss a form's lowest cluster, and the slab, its mesh or a sheet's cell can be too small. A search of twice the effort from another seed, on 25 random pairs whose surface mostly stays intact, ended over 0.1 eV lower for 8 of 129 structures and as much higher for 1 (by at most 1.2 eV, or 11% of that one's binding against free atoms). It found 6 forms that the first hadn't, and missed 3. With a denser mesh (and a metal one layer thicker) or a wider sheet, the binding per atom of 12 clusters of four against free atoms moved by at most 0.09 eV (2%). Heaped less flat moved by at most 0.11 eV (10% of its mean size), but for one case whose new search missed the lowest heap, by 2.0 eV."], "members": [{"member": "2 atoms", "note": "A reacted structure lies 1.2 eV lower in PBEsol. In r²SCAN+rVV10 its lone adatom is another, from a wider search. Its own record lists doubts.", "PBEsol": 1.04, "r²SCAN+rVV10": 0.94, "RPBE": 1.08}, {"member": "3 atoms", "note": "A reacted structure lies 0.8 eV lower in PBEsol. In r²SCAN+rVV10 its lone adatom is another, from a wider search. Its own record lists doubts.", "PBEsol": 0.83, "r²SCAN+rVV10": 0.69, "RPBE": 0.92}, {"member": "4 atoms", "note": "In r²SCAN+rVV10 its lone adatom is another, from a wider search. Its own record lists doubts.", "PBEsol": 0.6, "r²SCAN+rVV10": 0.47, "RPBE": 0.63}, {"member": "5 atoms", "note": "A reacted structure lies 0.7 eV lower in PBEsol. In r²SCAN+rVV10 its lone adatom is another, from a wider search. Its own record lists doubts.", "PBEsol": 0.57, "r²SCAN+rVV10": 0.45, "RPBE": 0.64}, {"member": "6 atoms", "note": "A reacted structure lies 0.7 eV lower in PBEsol. In r²SCAN+rVV10 its lone adatom is another, from a wider search. Its own record lists doubts.", "PBEsol": 0.54, "r²SCAN+rVV10": 0.42, "RPBE": 0.6}], "agreement": {"margin": 0.04, "all methods": {"on_each_member's_sign": {"agree": 5, "disagree": 0}, "on_each_pair's_order": {"agree": 7, "disagree": 0, "too_close_to_tell": 3}}, "r²SCAN+rVV10 against PBEsol": {"on_each_member's_sign": {"agree": 5, "disagree": 0}, "on_each_pair's_order": {"agree": 8, "disagree": 0, "too_close_to_tell": 2}, "mean_difference": -0.122, "mean_absolute_difference_as_percent_of_the_mean_size": 17.0, "mean_absolute_difference_in_changes_between_members_as_percent_of_their_mean_size": 7.1}, "RPBE against PBEsol": {"on_each_member's_sign": {"agree": 5, "disagree": 0}, "on_each_pair's_order": {"agree": 7, "disagree": 0, "too_close_to_tell": 3}, "mean_difference": 0.058, "mean_absolute_difference_as_percent_of_the_mean_size": 8.1, "mean_absolute_difference_in_changes_between_members_as_percent_of_their_mean_size": 11.9}}}, {"quantity": "heaped less flat, for the whole cluster (positive if flat is lower), in eV", "methods_and_checks": ["Slab DFT in our DFT code, on the lowest flat and heaped clusters that a search with learned potentials and DFT found. Each semilocal method relaxed those, and any hybrid's or VASP's values are single points. A positive binding is a gain. One that breaks or much stretches a bond of the slab counts as reacted, and is used only where no other was found, or where most clusters react. A cluster is heaped if an atom sits on top of others, or stands over 1.2 Å above one and clearly further from the slab, so an upright one counts. Any other is called flat, and can be tilted, puckered or even three-dimensional. Either may be a saddle. This method missed our own marks against measurements. In r²SCAN+rVV10, dimers' binding on metals had a median error of 47% (0.09 eV; always guessing the measured median gives 34%), too strong in 6 of 14, with the right sign in 10 of 11 changes over 0.1 eV. Lone atoms' binding, nearly all on metals, had a median error of 26% (0.53 eV; always guessing the measured median gives 15%), too strong in 21 of 26, with the right sign in 48 of 62 changes over 0.1 eV. Whether the flat cluster of six is the lower gave the observed wetting in 50 of 59 pairs, and wrongly said 'wets' in 9 and 'does not wet' in 0, while guessing that metals alone are wetted gets 50. No nitride, silica or passivated face was among these. The search can miss a form's lowest cluster, and the slab, its mesh or a sheet's cell can be too small. A search of twice the effort from another seed, on 25 random pairs whose surface mostly stays intact, ended over 0.1 eV lower for 8 of 129 structures and as much higher for 1 (by at most 1.2 eV, or 11% of that one's binding against free atoms). It found 6 forms that the first hadn't, and missed 3. With a denser mesh (and a metal one layer thicker) or a wider sheet, the binding per atom of 12 clusters of four against free atoms moved by at most 0.09 eV (2%). Heaped less flat moved by at most 0.11 eV (10% of its mean size), but for one case whose new search missed the lowest heap, by 2.0 eV."], "members": [{"member": "4 atoms", "note": "In r²SCAN+rVV10 its lone adatom is another, from a wider search. Its own record lists doubts.", "PBEsol": 2.69, "r²SCAN+rVV10": 2.77, "RPBE": 2.29}, {"member": "5 atoms", "note": "A reacted structure lies 0.7 eV lower in PBEsol. In r²SCAN+rVV10 its lone adatom is another, from a wider search. Its own record lists doubts.", "PBEsol": 0.19, "r²SCAN+rVV10": 0.27, "RPBE": -0.03}, {"member": "6 atoms", "note": "A reacted structure lies 0.7 eV lower in PBEsol. In r²SCAN+rVV10 its lone adatom is another, from a wider search. Its own record lists doubts.", "PBEsol": 0.52, "r²SCAN+rVV10": 0.58, "RPBE": 0.44}], "agreement": {"margin": 0.05, "all methods": {"on_each_member's_sign": {"agree": 2, "disagree": 0, "too_close_to_tell": 1}, "on_each_pair's_order": {"agree": 3, "disagree": 0}}, "r²SCAN+rVV10 against PBEsol": {"on_each_member's_sign": {"agree": 3, "disagree": 0}, "on_each_pair's_order": {"agree": 3, "disagree": 0}, "mean_difference": 0.0733, "mean_absolute_difference_as_percent_of_the_mean_size": 6.5, "mean_absolute_difference_in_changes_between_members_as_percent_of_their_mean_size": 0.8}, "RPBE against PBEsol": {"on_each_member's_sign": {"agree": 2, "disagree": 0, "too_close_to_tell": 1}, "on_each_pair's_order": {"agree": 3, "disagree": 0}, "mean_difference": -0.233, "mean_absolute_difference_as_percent_of_the_mean_size": 20.6, "mean_absolute_difference_in_changes_between_members_as_percent_of_their_mean_size": 12.8}}}]}